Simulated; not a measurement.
{"property": "nucleation of a metal on a surface: a small cluster, flat against heaped", "metal": "Au", "atoms": 2, "substrate": "monolayer MoS₂", "series": ["Au clusters on monolayer MoS₂, by the number of atoms", "Clusters of 2 atoms on monolayer MoS₂, by the metal", "Clusters of 2 Au atoms, by the substrate"], "slab": "It's one free-standing layer. Its cell has 48 atoms.", "method": "Plane-wave PAW DFT, with a dipole correction, a 2×2 k-mesh and 0.03 eV of Gaussian smearing, from which the energies are extrapolated to none. r²SCAN+rVV10 (cutoff 450 eV) chose the structures. PBEsol (420 eV) and rev-vdW-DF2 (420 eV) relaxed those again wherever they give a value, with no wider search. Each of these has its own lattice constant. HSE06+D3(BJ) (420 eV) gives single points on r²SCAN+rVV10's structures. In the DFT code each final energy had a search for lower electronic states with collinear spins, which doesn't try every magnetic order. There is no spin–orbit, zero-point or thermal term, and no vibrations were calculated. The free atom is in each method's lowest state, which needn't be the real atom's.", "search": "The learned potentials PET-MAD-S v1.6.0 and PET-OMat-S v1.0.0 (with D3) and a third one relaxed 366 random, grown and altered starts, and any that split or came within 4.3 Å of its periodic image was dropped. r²SCAN+rVV10 at 450 eV on a 1×1 k-mesh shifted off Γ began to relax 4 of their low structures, and went on with 3, of which 3 had the full settings. A potential also chose some of the relaxations' steps, but every structure here ends on DFT's own forces (at most 0.06 eV/Å, or 0.08 in the other relaxed methods).", "definitions": "A cluster is heaped if an atom sits on top of others, or stands over 1.2 Å above one and clearly further from the slab, so an upright one counts. Any other is called flat, and can be tilted, puckered or even three-dimensional. Either may be a saddle. One under which a bond of the slab has parted counts apart, as reacted. Reactions, alloying and defects weren't searched for. But for their difference, the energies are of the lower of flat and heaped, and a positive binding is a gain.", "known_errors": "This method missed our own marks against measurements. In r²SCAN+rVV10, dimers' binding on metals had a median error of 47% (0.09 eV; always guessing the measured median gives 34%), too strong in 6 of 14, with the right sign in 10 of 11 changes over 0.1 eV. Lone atoms' binding, nearly all on metals, had a median error of 26% (0.53 eV; always guessing the measured median gives 15%), too strong in 21 of 26, with the right sign in 48 of 62 changes over 0.1 eV. Whether the flat cluster of six is the lower gave the observed wetting in 50 of 59 pairs, and wrongly said 'wets' in 9 and 'does not wet' in 0, while guessing that metals alone are wetted gets 50. No nitride, silica or passivated face was among these. A search of twice the effort from another seed, on 25 random pairs of this sort, ended over 0.1 eV lower for 8 of 129 structures and as much higher for 1 (by at most 1.2 eV, or 11% of that one's binding against free atoms). It found 6 forms that the first hadn't, and missed 3. With a denser mesh (and a metal one layer thicker) or a wider sheet, the binding per atom of 12 clusters of four against free atoms moved by at most 0.09 eV (2%). Heaped less flat moved by at most 0.11 eV (10% of its mean size), but for one case whose new search missed the lowest heap, by 2.0 eV.", "energies_eV": {"heaped less flat, for the whole cluster (positive if flat is lower)": {"r²SCAN+rVV10": -0.41, "PBEsol": -0.37, "rev-vdW-DF2": -0.42, "HSE06+D3(BJ)": -0.32}, "binding per atom, against lone adatoms": {"r²SCAN+rVV10": 0.96, "PBEsol": 1.03, "rev-vdW-DF2": 0.94, "HSE06+D3(BJ)": 0.91}, "binding of the last atom, against a lone adatom": {"r²SCAN+rVV10": 1.92, "PBEsol": 2.06, "rev-vdW-DF2": 1.89, "HSE06+D3(BJ)": 1.83}, "energy per atom over the bulk metal": {"r²SCAN+rVV10": 1.82, "PBEsol": 1.72, "rev-vdW-DF2": 1.52}, "binding per atom, against free atoms": {"r²SCAN+rVV10": 2.0, "PBEsol": 2.02, "rev-vdW-DF2": 1.85, "HSE06+D3(BJ)": 1.86}}, "agreement_on_the_sign": {"heaped less flat, for the whole cluster (positive if flat is lower)": "all 4 methods agree", "binding per atom, against lone adatoms": "all 4 methods agree"}, "structures_in_r²SCAN+rVV10": {"surface_cell_ang": [[12.69, 0.0], [6.34, 10.99]], "flat": {"shape": "a line", "raised_atoms": 0, "distances_between_neighbours_ang": [2.55], "each_atom's_nearest_in_the_slab_ang": ["S 2.50", "S 2.63, S 2.98, S 2.98"], "heights_over_the_clean_slab's_highest_atom_but_H_ang": [2.17, 2.18], "largest_move_of_a_slab_atom_but_H_ang": 0.06, "bader_charge_e": 0.05, "atoms'_Hirshfeld_moments_muB": [0.0, 0.0], "moment_of_the_cell_muB": 0.0, "highest_filled_and_lowest_empty_level_on_the_mesh_from_the_vacuum_eV": [-5.81, -4.48], "binding_within_the_cluster_lifted_off_and_frozen_eV": 2.43, "binding_of_that_frozen_cluster_to_the_slab_eV": 1.16, "distance_to_its_periodic_image_ang": 10.6, "atoms_from_its_middle_ang": ["Au 1.11 0.64 0.00", "Au -1.11 -0.64 0.00"], "nearest_slab_atoms_ang": ["S 2.26 1.30 -2.11", "S -2.44 -1.41 -2.13", "S 0.72 -1.46 -2.21", "S -0.91 1.35 -2.21"]}, "heaped": {"shape": "a line", "raised_atoms": 1, "distances_between_neighbours_ang": [2.48], "each_atom's_nearest_in_the_slab_ang": ["S 4.73", "S 2.25"], "heights_over_the_clean_slab's_highest_atom_but_H_ang": [4.7, 2.22], "largest_move_of_a_slab_atom_but_H_ang": 0.04, "bader_charge_e": -0.11, "atoms'_Hirshfeld_moments_muB": [0.0, 0.0], "moment_of_the_cell_muB": 0.0, "highest_filled_and_lowest_empty_level_on_the_mesh_from_the_vacuum_eV": [-6.12, -4.6], "binding_within_the_cluster_lifted_off_and_frozen_eV": 2.47, "binding_of_that_frozen_cluster_to_the_slab_eV": 1.53, "distance_to_its_periodic_image_ang": 12.7, "atoms_from_its_middle_ang": ["Au 0.00 0.00 1.24", "Au 0.00 0.00 -1.24"], "nearest_slab_atoms_ang": ["S -0.01 0.01 -3.49"]}}, "states_in_HSE06+D3(BJ)": {"flat": {"moment_of_the_cell_muB": 0.0, "highest_filled_and_lowest_empty_level_on_the_mesh_from_the_vacuum_eV": [-5.86, -4.2]}, "heaped": {"moment_of_the_cell_muB": 0.0, "highest_filled_and_lowest_empty_level_on_the_mesh_from_the_vacuum_eV": [-6.37, -4.44]}, "clean slab": {"band_edges_from_the_vacuum_on_a_3x3_mesh_through_Gamma_eV": [-6.38, -4.23]}, "D3's_part_of_heaped_less_flat_which_can_jump_with_coordination_eV": 0.4}, "lone_adatom": {"binding_against_the_free_atom_eV": {"r²SCAN+rVV10": 1.04, "PBEsol": 0.99, "rev-vdW-DF2": 0.9, "HSE06+D3(BJ)": 0.94}, "in_r²SCAN+rVV10": {"each_atom's_nearest_in_the_slab_ang": ["S 2.31"], "heights_over_the_clean_slab's_highest_atom_but_H_ang": [2.28], "largest_move_of_a_slab_atom_but_H_ang": 0.03, "bader_charge_e": -0.06, "atoms'_Hirshfeld_moments_muB": [0.6], "moment_of_the_cell_muB": 1.0, "highest_filled_and_lowest_empty_level_on_the_mesh_from_the_vacuum_eV": [-5.3, -4.57]}}, "free_atom's_unpaired_electrons": {"r²SCAN+rVV10": 1.0, "PBEsol": 1.0, "rev-vdW-DF2": 1.0, "HSE06+D3(BJ)": 1.0}, "bulk_metal_cohesive_energy_eV": {"r²SCAN+rVV10": 3.82, "PBEsol": 3.73, "rev-vdW-DF2": 3.37}, "clean_slab_in_r²SCAN+rVV10": {"band_edges_from_the_vacuum_on_a_3x3_mesh_through_Gamma_eV": [-6.16, -4.39]}, "run_times": ["relaxations with a learned potential, and not DFT, 4 runs (49 to 50 atoms): 1 to 7 s each on one shared H100.", "search for a cluster's structures on the learned potential PET-MAD-S v1.6.0, 2 runs (49 to 50 atoms): 100 to 138 s each on 8 vCPUs (AMD EPYC).", "search for a cluster's structures on the learned potential PET-OMat-S v1.0.0, 2 runs (49 to 50 atoms): 87 to 114 s each on 8 vCPUs (AMD EPYC).", "r²SCAN+rVV10 points of a first look at a cluster, in the DFT code, 6 runs (49 to 50 atoms): 47 to 61 s each on 8 vCPUs (AMD EPYC).", "r²SCAN+rVV10 points of a first look at a cluster (first steps chosen on PET-MAD-S v1.6.0, corrected to them), in the DFT code, 2 runs (49 to 50 atoms): 55 to 77 s each on 8 vCPUs (AMD EPYC).", "r²SCAN+rVV10 points of a first look at a cluster (first steps chosen on PET-OMat-S v1.0.0, corrected to them), in the DFT code, 3 runs (49 to 50 atoms): 57 to 60 s each on 8 vCPUs (AMD EPYC).", "r²SCAN+rVV10 points that relax a cluster (first steps chosen on PET-MAD-S v1.6.0, corrected to them), in the DFT code (50 atoms): 73 s on 8 vCPUs (AMD EPYC).", "r²SCAN+rVV10 points that relax a cluster, in the DFT code (50 atoms): 29 s on 8 vCPUs (AMD EPYC).", "r²SCAN+rVV10 points that relax a cluster (first steps chosen on PET-OMat-S v1.0.0, corrected to them), in the DFT code (50 atoms): 19 s on 8 vCPUs (AMD EPYC).", "r²SCAN+rVV10 points that relax a cluster, with the search for lower states, in the DFT code, 3 runs (49 to 50 atoms): 157 to 180 s each on 16 vCPUs (AMD EPYC).", "r²SCAN+rVV10 points that relax a cluster, with the search for lower states (first steps chosen on PET-OMat-S v1.0.0, corrected to them), in the DFT code (50 atoms): 158 s on 16 vCPUs (AMD EPYC).", "r²SCAN+rVV10 points that relax a cluster, with the search for lower states (first steps chosen on PET-MAD-S v1.6.0, corrected to them), in the DFT code (50 atoms): 191 s on 16 vCPUs (AMD EPYC).", "PBEsol points that relax a cluster, with the search for lower states, in the DFT code, 2 runs (49 to 50 atoms): 45 to 62 s each on 16 vCPUs (AMD EPYC).", "rev-vdW-DF2 points that relax a cluster, with the search for lower states, in the DFT code, 2 runs (49 to 50 atoms): 68 to 70 s each on 16 vCPUs (AMD EPYC).", "HSE06+D3(BJ) single point of a cluster on its slab, with the search for lower states, in the DFT code, 3 runs (49 to 50 atoms): 22 to 36 s each on one H200.", "r²SCAN+rVV10 single points of a cluster lifted off its slab, with the search for lower states, in the DFT code, 2 runs (2 atoms): 24 to 27 s each on 8 vCPUs (AMD EPYC).", "PBEsol points that relax a cluster, with the search for lower states (first steps chosen on PET-OMat-S v1.0.0, corrected to them), in the DFT code (50 atoms): 49 s on 16 vCPUs (AMD EPYC).", "rev-vdW-DF2 points that relax a cluster, with the search for lower states (first steps chosen on PET-OMat-S v1.0.0, corrected to them), in the DFT code (50 atoms): 52 s on 16 vCPUs (AMD EPYC).", "r²SCAN+rVV10 scan of a sheet's lattice constant in the DFT code (3 atoms): 13 s on 8 vCPUs (AMD EPYC).", "r²SCAN+rVV10 relaxation of a clean slab (48 atoms): 125 s on 16 vCPUs (AMD EPYC).", "test of whether clusters break a slab's bonds, on the learned potential PET-MAD-S v1.6.0 (52 atoms): 89 s on 4 vCPUs (AMD EPYC).", "test of whether clusters break a slab's bonds, on the learned potential PET-OMat-S v1.0.0 (52 atoms): 83 s on 4 vCPUs (AMD EPYC).", "drawing of a cluster's random starts, 14 runs (49 to 54 atoms): 1 to 2 s each on 4 vCPUs (AMD EPYC).", "PBEsol scan of a sheet's lattice constant in the DFT code (3 atoms): 12 s on 8 vCPUs (AMD EPYC).", "PBEsol relaxation of a clean slab, 2 runs (48 atoms): 7 to 36 s each on 16 vCPUs (AMD EPYC).", "rev-vdW-DF2 scan of a sheet's lattice constant in the DFT code (3 atoms): 16 s on 8 vCPUs (AMD EPYC).", "rev-vdW-DF2 relaxation of a clean slab, 2 runs (48 atoms): 13 to 48 s each on 16 vCPUs (AMD EPYC).", "r²SCAN+rVV10 single point of a clean slab, with the search for lower states, in the DFT code (48 atoms): 108 s on 16 vCPUs (AMD EPYC).", "r²SCAN+rVV10 states of a free atom in the DFT code (1 atoms): 21 s on 8 vCPUs (AMD EPYC).", "r²SCAN+rVV10 relaxation of a bulk metal in the DFT code (1 atoms): 8 s on 8 vCPUs (AMD EPYC).", "r²SCAN+rVV10 single point of a clean slab, for its band edges, in the DFT code (48 atoms): 11 s on one H200.", "PBEsol single point of a clean slab, with the search for lower states, in the DFT code (48 atoms): 35 s on 16 vCPUs (AMD EPYC).", "PBEsol states of a free atom in the DFT code (1 atoms): 10 s on 8 vCPUs (AMD EPYC).", "PBEsol relaxation of a bulk metal in the DFT code (1 atoms): 7 s on 8 vCPUs (AMD EPYC).", "rev-vdW-DF2 single point of a clean slab, with the search for lower states, in the DFT code (48 atoms): 43 s on 16 vCPUs (AMD EPYC).", "rev-vdW-DF2 states of a free atom in the DFT code (1 atoms): 17 s on 8 vCPUs (AMD EPYC).", "rev-vdW-DF2 relaxation of a bulk metal in the DFT code (1 atoms): 7 s on 8 vCPUs (AMD EPYC).", "HSE06+D3(BJ) single point of a clean slab, with the search for lower states, in the DFT code (48 atoms): 298 s on 32 vCPUs (AMD EPYC).", "HSE06+D3(BJ) states of a free atom in the DFT code (1 atoms): 19 s on 8 vCPUs (AMD EPYC).", "HSE06+D3(BJ) single point of a clean slab, for its band edges, in the DFT code (48 atoms): 9 s on one H200."]}